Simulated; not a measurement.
{"formula": "Sc3Ni2Ag", "space_group": "P4/mmm", "property": "plasma frequency and Fermi velocity", "method": {"name": "r²SCAN", "program": "The DFT code and BoltzTraP2 26.3.1", "known_error": "In our tests on 28 metals, its plasma frequencies missed the measured ones by 13% in the median and were mostly too high, most of all in the magnets Fe and FeSn, at 1.7 and 2.6 times the measured."}, "notes": ["BoltzTraP2 interpolated the bands from 1200 irreducible k-points. The sums over the Fermi surface are at 300 K, without spin–orbit coupling. The plasma frequency is Drude's, unscreened. All electrons are taken to have one mean free path λ, which isn't calculated. Correlations that make electrons heavier are left out."], "values": {"plasma_frequency_eV": 5.29, "rms_fermi_velocity_1e5_m_per_s": 5.18, "resistivity_times_mean_free_path_1e-16_ohm_m2": 9.51, "lowest_plasma_frequency_eV": 4.4, "highest_plasma_frequency_eV": 5.69, "resistivity_times_mean_free_path_along_best_axis_1e-16_ohm_m2": 8.54, "resistivity_times_mean_free_path_along_worst_axis_1e-16_ohm_m2": 12.3}, "structure": {"cell": {"a": 3.187, "c": 10.048}, "sites": [["Sc", "1a", 0, 0, 0], ["Sc", "2g", 0, 0, 0.3077], ["Ni", "2h", 0.5, 0.5, 0.1559], ["Ag", "1d", 0.5, 0.5, 0.5]], "relaxed_in": "r²SCAN", "starting_structure": "a guess, made by putting other elements into another crystal's structure, and relaxing or resizing it with learned potentials"}, "ground_state": {"method": "r²SCAN", "program": "dft", "energy_above_hull_meV_per_atom": 0, "magnetic_order": "none"}, "notes_on_the_results": {"notes": ["The plasma frequency is 5.69 eV in the ab plane and 4.40 along c, with a root mean square of 5.29. On their own k-mesh, these sums have 0.68 states per eV and atom at the Fermi level.", "The resistivity times λ is 8.54 × 10⁻¹⁶ Ω m² in the ab plane and 12.3 along c, with a harmonic mean of 9.51."]}, "run_times": {"this_property": ["r²SCAN single point with band energies, 5 runs (6 atoms, 432 k-points): from 12 s (bands at 84 k-points) to 24 s (bands at 320 k-points) on 4 vCPUs (AMD EPYC), summing to 99 s.", "r²SCAN single point with band energies, 2 runs (6 atoms, 432 k-points): 8 s (bands at 462 k-points) and 13 s (bands at 1,200 k-points) on 16 vCPUs (AMD EPYC).", "BoltzTraP2, band interpolation and Boltzmann transport, 4 runs (6 atoms, 6 bands): from 8 s (84 irreducible k-points) to 15 s (1,200 irreducible k-points) on 4 vCPUs (AMD EPYC), summing to 41 s.", "Together these used 15 vCPU-minutes."]}}